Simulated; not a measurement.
{"solid": "TaI4", "about": "A crystal that was tested as a rival to conductors in their atomic layer deposition. It may be unstable, or no solid at these temperatures. It was relaxed from a database's structure, with no shaking. No other forms were searched, so this needn't be the lowest or the usual one.", "method": "Plane-wave PAW DFT, with no Hubbard U or spin–orbit coupling. rev-vdW-DF2 made the structures, and the other functionals are single points on those. Each energy had a search for lower electronic states, and is extrapolated to no smearing. optB88-vdW is close kin to rev-vdW-DF2, so their agreement shows little, and RPBE has no dispersion, which leaves layered and molecular crystals strained or unbound. Every functional's thermal terms come from rev-vdW-DF2's harmonic phonons (by phonopy), at a fixed volume, with no electronic, magnetic or configurational entropy. Melting, sublimation and other changes of phase are ignored.", "lab_check": "This sort of solid hasn't been checked against measurements here.", "formation_in_eV_an_atom": {"from": "solid Ta and I₂ as an ideal gas at 1 bar", "static_energy": {"rev-vdW-DF2": -0.752, "r²SCAN+rVV10": -0.844, "optB88-vdW": -0.825, "RPBE": -0.447}, "agreement_on_that": "The methods agree on the sign, and range over 0.40 eV an atom, or 55% of their mean.", "enthalpy_at_298_K": {"rev-vdW-DF2": -0.737, "r²SCAN+rVV10": -0.828, "optB88-vdW": -0.81, "RPBE": -0.431}, "free_energy_at_200_°C": {"rev-vdW-DF2": -0.432, "r²SCAN+rVV10": -0.524, "optB88-vdW": -0.505, "RPBE": -0.126}, "free_energy_at_300_°C": {"rev-vdW-DF2": -0.37, "r²SCAN+rVV10": -0.462, "optB88-vdW": -0.443, "RPBE": -0.065}, "free_energy_at_400_°C": {"rev-vdW-DF2": -0.309, "r²SCAN+rVV10": -0.401, "optB88-vdW": -0.382, "RPBE": -0.003}}, "in_rev-vdW-DF2": {"space_group": "P-1 (2)", "volume_in_Å³_an_atom": 38.91, "shortest_distances_in_Å": {"I–Ta": 2.672, "Ta–Ta": 2.956}, "structure": {"cell": {"a_Å": 7.106, "b_Å": 10.697, "c_Å": 10.771, "alpha": 79.688, "beta": 89.915, "gamma": 75.267}, "fractional_positions": "Ta 0.1142 0.9112 0.8350; Ta 0.8858 0.0888 0.1650; Ta 0.1890 0.6725 0.7210; Ta 0.8110 0.3275 0.2790; I 0.2455 0.9463 0.0773; I 0.4882 0.7599 0.8306; I 0.8763 0.9037 0.6369; I 0.2044 0.1290 0.7151; I 0.7956 0.8710 0.2849; I 0.0779 0.4564 0.3353; I 0.4295 0.4280 0.8122; I 0.0295 0.6798 0.9700; I 0.1237 0.0963 0.3631; I 0.5118 0.2401 0.1694; I 0.7545 0.0537 0.9227; I 0.9705 0.3202 0.0300; I 0.6545 0.2906 0.5040; I 0.9221 0.5436 0.6647; I 0.3455 0.7094 0.4960; I 0.5705 0.5720 0.1878"}, "phonons": {"atoms_in_the_supercell": 40, "highest_in_cm⁻¹_with_no_LO–TO_splitting": 195, "zero_point_energy_in_eV_an_atom": 0.017, "entropy_at_298_K_in_J/K_a_mole_of_formula_units": 250.7}}, "Kohn–Sham_gap_in_eV_on_the_k-mesh,_which_can_miss_the_band_edges_or_a_crossing": {"rev-vdW-DF2": 0.44, "r²SCAN+rVV10": 0.68, "optB88-vdW": 0.46, "RPBE": 0.49}, "run_times": ["rev-vdW-DF2 relaxation of a crystal (20 atoms): 25 s on 16 vCPUs (AMD EPYC).", "rev-vdW-DF2 single point, with a search for lower electronic states (20 atoms): 43 s on 16 vCPUs (AMD EPYC).", "r²SCAN+rVV10 single point, with a search for lower electronic states (20 atoms): 86 s on 16 vCPUs (AMD EPYC).", "optB88-vdW single point, with a search for lower electronic states (20 atoms): 36 s on 16 vCPUs (AMD EPYC).", "RPBE single point, with a search for lower electronic states (20 atoms): 36 s on 16 vCPUs (AMD EPYC).", "rev-vdW-DF2 forces for phonopy's finite displacements, in the DFT code (40 atoms): 370 s on 16 vCPUs (AMD EPYC)."]}